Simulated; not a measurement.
{"series": "Adsorption of the hydrides of group 15 on amorphous Al₂O₃ with 7.2 OH per nm², beyond DFT", "what_changes": "the element", "about": "These values are gathered from the members' own records, and the series may have further members that aren't given here. A pair of members is compared in the methods that have both. The methods disagree on it if two put it in opposite orders, each by more than any stated margin, and it's otherwise too close to tell if one is within that margin. Signs are counted likewise. A percentage is null where the mean size is within the margin. Agreement between methods doesn't show that they're right.", "quantities": [{"quantity": "adsorption energy, in eV", "methods_and_checks": ["Plane-wave PAW DFT, with one adsorbate in a periodic slab's cell. A learned potential proposed the poses, r²SCAN+rVV10 relaxed the best, and the other functionals took its lowest structure, which they relaxed again on metals and left as it was elsewhere, so another form may be lower in them. Each value is for the lowest structure found in which the adsorbate stays whole, counted from the clean slab and the free adsorbate, and is negative for binding. A member that reacted in every start, or in effect in its lowest structure, is missing. Reactions weren't searched for and no barrier was calculated, so a member with no remark on a lower product may be only metastable too. Members can also differ in their cell, as each one's coverage shows, and unlike surfaces in their slab's thickness and in how fully they're ended. The methods beyond DFT are single points on r²SCAN+rVV10's structures. The RPA takes the whole slab and PBEsol's orbitals, and rSE adds renormalised single excitations. A CCSD(T)-corrected value is RPA+rSE's on the slab, or failing that r²SCAN+rVV10's, plus CCSD(T)'s difference from it on a capped cluster."], "members": [{"member": "NH3", "note": "0.9 per nm²; N bonded to the surface's Al at 2.04 Å; counted from a metastable form of the clean slab; in r²SCAN+rVV10 its class is unchecked against measurements; in RPA+rSE its class is unchecked against measurements", "RPA+rSE": -1.21, "RPA": -1.11, "r²SCAN+rVV10": -1.23, "rev-vdW-DF2": -1.14, "RPBE-D3": -1.1, "HSE06-D3": -1.18, "ωB97M-V": -1.22}, {"member": "PH3", "note": "0.9 per nm²; P bonded to the surface's Al at 2.64 Å; counted from a metastable form of the clean slab; in r²SCAN+rVV10 its class is unchecked against measurements; in RPA+rSE its class is unchecked against measurements", "RPA+rSE": -0.49, "RPA": -0.35, "r²SCAN+rVV10": -0.5, "rev-vdW-DF2": -0.46, "RPBE-D3": -0.47, "HSE06-D3": -0.57, "ωB97M-V": -0.49}], "agreement": {"margin": 0.05, "all methods": {"on_each_member's_sign": {"agree": 2, "disagree": 0}, "on_each_pair's_order": {"agree": 1, "disagree": 0}}, "RPA against RPA+rSE": {"on_each_member's_sign": {"agree": 2, "disagree": 0}, "on_each_pair's_order": {"agree": 1, "disagree": 0}, "mean_difference": 0.12, "mean_absolute_difference_as_percent_of_the_mean_size": 14.1, "mean_absolute_difference_in_changes_between_members_as_percent_of_their_mean_size": 5.6}, "r²SCAN+rVV10 against RPA+rSE": {"on_each_member's_sign": {"agree": 2, "disagree": 0}, "on_each_pair's_order": {"agree": 1, "disagree": 0}, "mean_difference": -0.015, "mean_absolute_difference_as_percent_of_the_mean_size": 1.8, "mean_absolute_difference_in_changes_between_members_as_percent_of_their_mean_size": 1.4}, "rev-vdW-DF2 against RPA+rSE": {"on_each_member's_sign": {"agree": 2, "disagree": 0}, "on_each_pair's_order": {"agree": 1, "disagree": 0}, "mean_difference": 0.05, "mean_absolute_difference_as_percent_of_the_mean_size": 5.9, "mean_absolute_difference_in_changes_between_members_as_percent_of_their_mean_size": 5.6}, "RPBE-D3 against RPA+rSE": {"on_each_member's_sign": {"agree": 2, "disagree": 0}, "on_each_pair's_order": {"agree": 1, "disagree": 0}, "mean_difference": 0.065, "mean_absolute_difference_as_percent_of_the_mean_size": 7.6, "mean_absolute_difference_in_changes_between_members_as_percent_of_their_mean_size": 12.5}, "HSE06-D3 against RPA+rSE": {"on_each_member's_sign": {"agree": 2, "disagree": 0}, "on_each_pair's_order": {"agree": 1, "disagree": 0}, "mean_difference": -0.025, "mean_absolute_difference_as_percent_of_the_mean_size": 6.5, "mean_absolute_difference_in_changes_between_members_as_percent_of_their_mean_size": 15.3}, "ωB97M-V against RPA+rSE": {"on_each_member's_sign": {"agree": 2, "disagree": 0}, "on_each_pair's_order": {"agree": 1, "disagree": 0}, "mean_difference": -0.005, "mean_absolute_difference_as_percent_of_the_mean_size": 0.6, "mean_absolute_difference_in_changes_between_members_as_percent_of_their_mean_size": 1.4}}}]}